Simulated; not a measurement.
{"material": "Ibam SiSe₂(100) on P-3m1 Ge₂Sb₂Te₅(0001)", "family": "junctions of semiconductors and insulators", "design": {"substrate": "Ge2Sb2Te5", "film": "SiSe2", "fit": 1}, "method": "One abrupt interface between two stoichiometric slabs in vacuum, at 0 K, with the film strained to the substrate. Indices are on the axes of each space group's standard setting. Each crystal was relaxed beforehand in r²SCAN+rVV10 in VASP. The learned potential PET-MAD ranked its faces and endings, and with D3 chose the arrangement, and but for magnetic metals and some other magnets set the film's thinning and inner displacements and each slab's far face, which DFT holds as they are. r²SCAN+rVV10 in our DFT code (PAW, 480 eV, dipole correction) relaxed up to 6 Å on each side of the interface, and the same atoms of each slab alone, for up to three pairs of endings. The values are those of the pair with the highest work of separation less the cost of its two cuts, which is the potential's less what the bare slabs gain in DFT. Band edges are those of the unstrained bulk crystals in HSE06, plus any spin–orbit shift from r²SCAN in VASP, lined up by the atoms' potentials in each slab's middle, and followed to the interface along any field there.", "check_against_measurements": {"summary": "The valence offsets were compared with published measurements on 103 pairs, whatever face was measured, and the conduction offsets on 40, many of them derived from measured gaps. They were 0.91 and 0.93 eV off (root mean square). Half of the valence offsets were within 0.38 eV, but 19 missed by over 1 eV, and the worst by 3.9 eV. Sorted afterwards, those with a face that is said to be made neutral by a partly filled plane, or with a warning of a field, did no better than predicting no change, and those with a gap of over 6 eV were about 1.2 eV off. The work and the dipole are unchecked. About a fifth of the library was added after this comparison: most of its magnets, ordered alloys and semimetals, every crystal of over 24 atoms, and those with Pr, Nd or a noble gas.", "properties": {"valence offset": {"bar": "missed, with a mean error in a change of 0.92 eV, against a bar of 0.35 and 1.76 for predicting no change", "least_change_taken_as_resolved": "0.95 eV"}, "conduction offset": {"bar": "missed, with a mean error in a change of 0.70 eV, against a bar of 0.35 and 1.42 for predicting no change", "least_change_taken_as_resolved": "0.95 eV"}}}, "known_limit": "Our DFT code often warns that a k-mesh, which is shifted off Γ, lacks the crystal's symmetry. For 107 bulk crystals with that warning, the HSE06 gaps were within 0.1 eV of VASP's. Its effect on the slabs is untested.", "warnings": ["Spin–orbit coupling may close or invert Ge₂Sb₂Te₅'s gap, which these edges don't allow for, so they may be out by a few tenths of an eV.", "Ge₂Sb₂Te₅ is a small ordered cell, which stands for a crystal whose mixed atoms are usually disordered. Its gap and band edges may differ from a random one's by a few tenths of an eV.", "Nothing tests how far the two crystals would react in time, or whether this interface could be grown. Other faces, endings or oxygen contents can give very different values."], "substrate": {"formula": "Ge2Sb2Te5", "space_group": "P-3m1", "lattice_lengths_A": [4.243, 4.243, 17.33], "face": "(0001)", "cells_in_the_ending": 1, "outer_planes_before_relaxing": "Te, Sb at 1.7 Å", "on_the_relaxed_bare_face": "each element's outermost atom lies at a depth of 0.0 Å for Te, 1.7 Å for Sb and 5.4 Å for Ge", "hse06_gap_eV": 0.33, "r2scan_rvv10_gap_without_spin_orbit_coupling_eV": 0.37, "spin_orbit_coupling_included": true, "bare_ionisation_energy_eV": 4.66, "bare_electron_affinity_eV": 4.33}, "film": {"formula": "SiSe2", "space_group": "Ibam", "lattice_lengths_A": [6.008, 9.642, 5.851], "face": "(100)", "cells_in_the_ending": 1, "outer_planes_before_relaxing": "Se₂, Si₂ at 1.3 Å, Se₂ at 2.6 Å", "on_the_relaxed_bare_face": "each element's outermost atom lies at a depth of 0.0 Å for Se and 1.3 Å for Si", "note": "The lattice lengths are the unstrained crystal's, and the bare levels the strained film's.", "hse06_gap_eV": 2.66, "r2scan_rvv10_gap_without_spin_orbit_coupling_eV": 2.04, "spin_orbit_coupling_included": true, "bare_ionisation_energy_eV": 6.15, "bare_electron_affinity_eV": 3.49}, "fit": "2 cells of SiSe₂(100) on 7 of Ge₂Sb₂Te₅(0001), with [011] along [5-4-10], in 109.2 Å² and 198 atoms; the film is strained by +0.8% and −4.1% in the plane and −0.6% along its normal", "values": {"valence_offset_eV": -1.56, "conduction_offset_eV": 0.76, "work_of_separation_J_per_m2": 0.15, "shortest_distance_across_A": 3.71, "interface_dipole_eV": -0.08, "alignment": "straddling (type I), with the lower conduction edge in Ge₂Sb₂Te₅ and the higher valence edge in Ge₂Sb₂Te₅"}, "standard_errors": {}, "definitions": {"valence_offset_eV": "The film's valence edge less the substrate's.", "conduction_offset_eV": "The film's conduction edge less the substrate's.", "work_of_separation_J_per_m2": "The energy to part the interface into two relaxed slabs, with the film still strained.", "shortest_distance_across_A": "The shortest distance between an atom of the substrate and one of the film.", "interface_dipole_eV": "How far joining raises the film's levels against the substrate's, from where a common vacuum level puts them."}, "search": ["the learned potential PET-MAD, with D3's dispersion, relaxed 32 placings, and has a work of separation of 0.17 J/m² for this one", "Ge₂Sb₂Te₅ ends, before relaxing and in one cell of its face, in Te, Sb at 1.7 Å", "SiSe₂ ends, before relaxing and in one cell of its face, in Se₂, Si₂ at 1.3 Å, Se₂ at 2.6 Å"], "other_endings": [], "bonding": "shortest distance across 3.71 Å (Se–Te, the film's atom first); contacts within 1.17 times their covalent radii and 0.7 Å of both atoms' shortest: none", "structure": {"cell_A": [[-2.122, 11.024, 0.0], [-8.487, -7.35, 0.0], [0.0, 0.0, 67.2]], "symbols": "Te Sb Te Ge Te Ge Te Sb Te Te Sb Te Ge Te Ge Te Sb Te Te Sb Te Ge Te Ge Te Sb Te Te Sb Te Ge Te Ge Te Sb Te Te Sb Te Ge Te Ge Te Sb Te Te Sb Te Ge Te Ge Te Sb Te Te Sb Te Ge Te Ge Te Sb Te Te Sb Te Ge Te Ge Te Sb Te Te Sb Te Ge Te Ge Te Sb Te Te Sb Te Ge Te Ge Te Sb Te Te Sb Te Ge Te Ge Te Sb Te Te Sb Te Ge Te Ge Te Sb Te Te Sb Te Ge Te Ge Te Sb Te Te Sb Te Ge Te Ge Te Sb Te Se Se Si Si Se Se Se Se Si Si Se Se Se Se Si Si Se Se Se Se Si Si Se Se Se Se Si Si Se Se Se Se Si Si Se Se Se Se Si Si Se Se Se Se Si Si Se Se Se Se Si Si Se Se Se Se Si Si Se Se Se Se Si Si Se Se Se Se Si Si Se Se", "substrate_atoms": 126, "positions_from_the_learned_potential_A": [[-4.24, -2.45, 7.48], [-6.36, -3.67, 9.19], [-6.36, -1.22, 11.21], [-4.24, -2.45, 12.87], [-6.36, -3.67, 14.58], [-6.36, -1.22, 16.3], [-4.24, -2.45, 17.96], [-6.36, -3.67, 19.99], [-6.36, -1.22, 21.69], [-4.24, -2.45, 24.8], [-6.36, -3.67, 26.51], [-6.36, -1.22, 28.54], [-4.24, -2.45, 30.2], [-6.36, -3.67, 31.91], [-6.36, -1.22, 33.63], [-4.24, -2.46, 35.27], [-6.38, -3.67, 37.32], [-6.37, -1.22, 39.04], [-6.36, 1.23, 7.48], [-8.48, 0.0, 9.19], [-8.48, 2.45, 11.21], [-6.36, 1.22, 12.87], [-8.49, -0.0, 14.58], [-8.49, 2.45, 16.3], [-6.36, 1.22, 17.96], [-8.49, -0.0, 19.99], [-8.49, 2.45, 21.69], [-6.36, 1.22, 24.8], [-8.49, -0.0, 26.51], [-8.49, 2.45, 28.54], [-6.36, 1.22, 30.2], [-8.49, -0.0, 31.91], [-8.49, 2.45, 33.63], [-6.36, 1.23, 35.28], [-8.5, 0.01, 37.32], [-8.53, 2.47, 39.01], [-2.12, 1.23, 7.48], [-4.24, 0.0, 9.19], [-4.24, 2.45, 11.21], [-2.12, 1.22, 12.87], [-4.24, -0.0, 14.58], [-4.24, 2.45, 16.3], [-2.12, 1.22, 17.96], [-4.24, -0.0, 19.99], [-4.24, 2.45, 21.69], [-2.12, 1.22, 24.8], [-4.24, -0.0, 26.51], [-4.24, 2.45, 28.54], [-2.12, 1.22, 30.2], [-4.24, -0.0, 31.91], [-4.24, 2.45, 33.63], [-2.13, 1.23, 35.28], [-4.26, -0.0, 37.31], [-4.23, 2.43, 39.0], [-4.24, 4.9, 7.48], [-6.36, 3.68, 9.19], [-6.36, 6.13, 11.21], [-4.24, 4.9, 12.87], [-6.36, 3.67, 14.58], [-6.36, 6.12, 16.3], [-4.24, 4.9, 17.96], [-6.36, 3.67, 19.99], [-6.36, 6.12, 21.69], [-4.24, 4.9, 24.8], [-6.36, 3.67, 26.51], [-6.36, 6.12, 28.54], [-4.24, 4.9, 30.2], [-6.36, 3.67, 31.91], [-6.36, 6.12, 33.63], [-4.26, 4.9, 35.28], [-6.36, 3.67, 37.31], [-6.34, 6.12, 39.02], [-8.48, 4.9, 7.48], [-10.6, 3.68, 9.19], [-8.48, -4.9, 11.21], [-8.49, 4.9, 12.87], [0.0, 0.0, 14.58], [-8.49, -4.9, 16.3], [-8.49, 4.9, 17.96], [0.0, 0.0, 19.99], [-8.49, -4.9, 21.69], [-8.49, 4.9, 24.8], [0.0, 0.0, 26.51], [-8.49, -4.9, 28.54], [-8.49, 4.9, 30.2], [0.0, 0.0, 31.91], [-8.49, -4.9, 33.63], [-8.49, 4.91, 35.29], [-2.13, 11.02, 37.3], [-8.51, -4.86, 38.99], [-8.48, -2.45, 7.48], [-2.12, 3.68, 9.19], [-2.12, 6.13, 11.21], [-8.49, -2.45, 12.87], [-2.12, 3.67, 14.58], [-2.12, 6.12, 16.3], [-8.49, -2.45, 17.96], [-2.12, 3.67, 19.99], [-2.12, 6.12, 21.69], [-8.49, -2.45, 24.8], [-2.12, 3.67, 26.51], [-2.12, 6.12, 28.54], [-8.49, -2.45, 30.2], [-2.12, 3.67, 31.91], [-2.12, 6.12, 33.63], [-8.48, -2.44, 35.29], [-2.12, 3.67, 37.3], [-2.12, 6.14, 39.0], [-2.12, 8.58, 7.48], [-4.24, 7.35, 9.19], [-2.12, -1.22, 11.21], [-2.12, 8.57, 12.87], [-4.24, 7.35, 14.58], [-2.12, -1.22, 16.3], [-2.12, 8.57, 17.96], [-4.24, 7.35, 19.99], [-2.12, -1.22, 21.69], [-2.12, 8.57, 24.8], [-4.24, 7.35, 26.51], [-2.12, -1.22, 28.54], [-2.12, 8.57, 30.2], [-4.24, 7.35, 31.91], [-2.12, -1.22, 33.63], [-2.12, 8.59, 35.29], [-4.26, 7.35, 37.3], [-2.13, -1.25, 39.0], [-8.23, -1.83, 59.72], [-10.07, 1.43, 59.71], [-9.15, -0.2, 58.43], [-3.32, 8.07, 58.43], [-7.42, 0.51, 57.15], [-2.4, 6.43, 57.16], [-9.29, 3.71, 56.69], [-9.03, -4.09, 56.69], [-4.92, 3.48, 55.39], [-2.26, 2.57, 55.39], [-3.19, 4.18, 54.1], [-1.34, 0.95, 54.1], [-5.05, 7.38, 53.71], [-10.09, 1.42, 53.71], [-9.16, -0.19, 52.41], [-3.33, 8.08, 52.41], [-2.13, -1.33, 51.11], [-2.4, 6.46, 51.11], [-9.29, 3.7, 50.72], [-5.85, 5.1, 50.72], [-4.92, 3.48, 49.43], [-2.27, 2.57, 49.42], [-3.19, 4.18, 48.12], [-1.34, 0.95, 48.13], [-5.05, 7.38, 47.73], [-10.09, 1.42, 47.74], [-9.16, -0.19, 46.45], [-3.32, 8.07, 46.44], [-2.13, -1.34, 45.14], [-2.4, 6.47, 45.14], [-9.31, 3.52, 44.54], [-5.91, 5.17, 44.64], [-4.87, 3.54, 43.47], [-2.24, 2.58, 43.5], [-3.1, 4.28, 42.25], [-1.46, 0.9, 42.18], [-5.05, 7.36, 59.72], [-4.77, -0.4, 59.71], [-3.85, -2.04, 58.43], [-6.5, -1.12, 58.43], [-2.12, -1.33, 57.15], [-5.58, -2.76, 57.16], [-3.99, 1.87, 56.69], [-5.84, 5.09, 56.69], [-8.1, -5.71, 55.39], [-7.57, 4.4, 55.39], [-6.37, -5.0, 54.1], [-6.64, 2.78, 54.1], [-8.23, -1.81, 53.71], [-4.78, -0.41, 53.71], [-3.86, -2.03, 52.41], [-6.51, -1.11, 52.41], [-7.44, 0.51, 51.11], [-5.58, -2.73, 51.11], [-3.99, 1.86, 50.72], [-9.03, -4.09, 50.72], [-8.1, -5.7, 49.43], [-7.57, 4.4, 49.42], [-6.37, -5.0, 48.12], [-6.64, 2.78, 48.13], [-8.23, -1.81, 47.73], [-4.78, -0.41, 47.74], [-3.85, -2.03, 46.45], [-6.51, -1.12, 46.44], [-7.44, 0.49, 45.14], [-5.57, -2.71, 45.13], [-3.98, 1.93, 44.8], [-8.92, -4.15, 44.71], [-8.13, -5.81, 43.37], [-7.57, 4.32, 43.34], [-6.42, -5.11, 42.04], [-6.51, 2.73, 42.12]], "relaxed_positions_A": [[-4.24, -2.45, 7.48], [-6.36, -3.67, 9.19], [-6.36, -1.22, 11.21], [-4.24, -2.45, 12.87], [-6.36, -3.67, 14.58], [-6.36, -1.22, 16.3], [-4.24, -2.45, 17.96], [-6.36, -3.67, 19.99], [-6.36, -1.22, 21.69], [-4.24, -2.45, 24.8], [-6.36, -3.67, 26.51], [-6.36, -1.22, 28.54], [-4.24, -2.45, 30.2], [-6.36, -3.67, 31.91], [-6.36, -1.22, 33.63], [-4.24, -2.46, 35.29], [-6.37, -3.67, 37.33], [-6.37, -1.22, 39.05], [-6.36, 1.23, 7.48], [-8.48, 0.0, 9.19], [-8.48, 2.45, 11.21], [-6.36, 1.22, 12.87], [-8.49, 0.0, 14.58], [-8.49, 2.45, 16.3], [-6.36, 1.22, 17.96], [-8.49, 0.0, 19.99], [-8.49, 2.45, 21.69], [-6.36, 1.22, 24.8], [-8.49, 0.0, 26.51], [-8.49, 2.45, 28.54], [-6.36, 1.22, 30.2], [-8.49, 0.0, 31.91], [-8.49, 2.45, 33.63], [-6.37, 1.22, 35.3], [-8.49, 0.0, 37.33], [-8.53, 2.46, 39.02], [-2.12, 1.23, 7.48], [-4.24, 0.0, 9.19], [-4.24, 2.45, 11.21], [-2.12, 1.22, 12.87], [-4.24, 0.0, 14.58], [-4.24, 2.45, 16.3], [-2.12, 1.22, 17.96], [-4.24, 0.0, 19.99], [-4.24, 2.45, 21.69], [-2.12, 1.22, 24.8], [-4.24, 0.0, 26.51], [-4.24, 2.45, 28.54], [-2.12, 1.22, 30.2], [-4.24, 0.0, 31.91], [-4.24, 2.45, 33.63], [-2.13, 1.23, 35.3], [-4.26, -0.01, 37.32], [-4.24, 2.42, 39.01], [-4.24, 4.9, 7.48], [-6.36, 3.68, 9.19], [-6.36, 6.13, 11.21], [-4.24, 4.9, 12.87], [-6.36, 3.67, 14.58], [-6.36, 6.12, 16.3], [-4.24, 4.9, 17.96], [-6.36, 3.67, 19.99], [-6.36, 6.12, 21.69], [-4.24, 4.9, 24.8], [-6.36, 3.67, 26.51], [-6.36, 6.12, 28.54], [-4.24, 4.9, 30.2], [-6.36, 3.67, 31.91], [-6.36, 6.12, 33.63], [-4.26, 4.9, 35.29], [-6.36, 3.66, 37.33], [-6.34, 6.12, 39.03], [-8.48, 4.9, 7.48], [-10.6, 3.68, 9.19], [-8.48, -4.9, 11.21], [-8.49, 4.9, 12.87], [0.0, 0.0, 14.58], [-8.49, -4.9, 16.3], [-8.49, 4.9, 17.96], [0.0, 0.0, 19.99], [-8.49, -4.9, 21.69], [-8.49, 4.9, 24.8], [0.0, 0.0, 26.51], [-8.49, -4.9, 28.54], [-8.49, 4.9, 30.2], [0.0, 0.0, 31.91], [-8.49, -4.9, 33.63], [-8.49, 4.9, 35.31], [-2.14, 11.02, 37.3], [-8.51, -4.87, 39.0], [-8.48, -2.45, 7.48], [-2.12, 3.68, 9.19], [-2.12, 6.13, 11.21], [-8.49, -2.45, 12.87], [-2.12, 3.67, 14.58], [-2.12, 6.12, 16.3], [-8.49, -2.45, 17.96], [-2.12, 3.67, 19.99], [-2.12, 6.12, 21.69], [-8.49, -2.45, 24.8], [-2.12, 3.67, 26.51], [-2.12, 6.12, 28.54], [-8.49, -2.45, 30.2], [-2.12, 3.67, 31.91], [-2.12, 6.12, 33.63], [-8.48, -2.45, 35.31], [-2.12, 3.67, 37.31], [-2.12, 6.14, 39.01], [-2.12, 8.58, 7.48], [-4.24, 7.35, 9.19], [-2.12, -1.22, 11.21], [-2.12, 8.57, 12.87], [-4.24, 7.35, 14.58], [-2.12, -1.22, 16.3], [-2.12, 8.57, 17.96], [-4.24, 7.35, 19.99], [-2.12, -1.22, 21.69], [-2.12, 8.57, 24.8], [-4.24, 7.35, 26.51], [-2.12, -1.22, 28.54], [-2.12, 8.57, 30.2], [-4.24, 7.35, 31.91], [-2.12, -1.22, 33.63], [-2.12, 8.58, 35.31], [-4.25, 7.35, 37.31], [-2.14, -1.24, 39.01], [-8.23, -1.83, 59.71], [-10.07, 1.43, 59.7], [-9.15, -0.21, 58.43], [-3.32, 8.06, 58.43], [-7.42, 0.51, 57.15], [-2.4, 6.42, 57.16], [-9.29, 3.7, 56.68], [-9.02, -4.1, 56.68], [-4.91, 3.48, 55.39], [-2.26, 2.56, 55.38], [-3.19, 4.18, 54.09], [-1.33, 0.94, 54.1], [-5.05, 7.37, 53.7], [-10.08, 1.42, 53.7], [-9.15, -0.2, 52.41], [-3.32, 8.07, 52.4], [-2.13, -1.33, 51.11], [-2.39, 6.45, 51.11], [-9.29, 3.7, 50.72], [-5.84, 5.09, 50.72], [-4.91, 3.48, 49.42], [-2.26, 2.56, 49.41], [-3.19, 4.18, 48.12], [-1.33, 0.94, 48.12], [-5.05, 7.37, 47.73], [-10.08, 1.42, 47.73], [-9.16, -0.2, 46.44], [-3.32, 8.07, 46.43], [-2.13, -1.34, 45.13], [-2.39, 6.46, 45.13], [-9.3, 3.54, 44.59], [-5.89, 5.16, 44.67], [-4.87, 3.53, 43.47], [-2.24, 2.57, 43.51], [-3.1, 4.27, 42.26], [-1.45, 0.89, 42.2], [-5.05, 7.35, 59.71], [-4.77, -0.41, 59.7], [-3.84, -2.04, 58.43], [-6.5, -1.12, 58.43], [-2.11, -1.33, 57.15], [-5.58, -2.76, 57.16], [-3.98, 1.87, 56.68], [-5.84, 5.09, 56.68], [-8.09, -5.71, 55.39], [-7.56, 4.4, 55.38], [-6.37, -5.01, 54.09], [-6.64, 2.78, 54.1], [-8.23, -1.82, 53.7], [-4.78, -0.42, 53.7], [-3.85, -2.04, 52.41], [-6.5, -1.11, 52.4], [-7.43, 0.5, 51.11], [-5.58, -2.73, 51.11], [-3.98, 1.86, 50.72], [-9.02, -4.09, 50.72], [-8.09, -5.71, 49.42], [-7.56, 4.4, 49.41], [-6.37, -5.01, 48.12], [-6.64, 2.78, 48.12], [-8.23, -1.82, 47.73], [-4.78, -0.42, 47.73], [-3.85, -2.04, 46.43], [-6.5, -1.12, 46.43], [-7.43, 0.49, 45.13], [-5.57, -2.72, 45.12], [-3.98, 1.91, 44.8], [-8.93, -4.15, 44.73], [-8.12, -5.8, 43.39], [-7.56, 4.34, 43.36], [-6.41, -5.09, 42.06], [-6.52, 2.75, 42.12]], "largest_force_eV_per_A": 0.016}, "run_times": ["structure search with the learned potential PET-MAD and D3 (198 atoms): 278 s on 16 vCPUs (AMD EPYC).", "r²SCAN+rVV10 potentials and edges of a bulk crystal in our DFT code, 2 runs (6 to 9 atoms): 6 to 9 s each on 16 vCPUs (AMD EPYC).", "HSE06 band edges of a bulk crystal in our DFT code, 2 runs (6 to 9 atoms): 11 to 17 s each on 16 vCPUs (AMD EPYC).", "r²SCAN+rVV10 relaxation of a slab in our DFT code, 3 runs (72 to 198 atoms): 48 to 692 s each on 16 vCPUs (Intel Xeon).", "r²SCAN+rVV10 single point of a slab in our DFT code, 3 runs (72 to 198 atoms): 40 to 494 s each on 16 vCPUs (Intel Xeon)."]}